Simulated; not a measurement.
{"step": "SiHCl3* → SiCl3* + H*", "face": "HfSi(210)", "method": "r²SCAN+rVV10 single points in two plane-wave PAW programs, our DFT code and VASP 6.6.1 (at 600 eV, mostly on its GW or hard potentials, with real-space projectors and from a rough start in RPBE), on a saddle and the minima on its two sides, as rev-vdW-DF2 made them from a learned potential's path. They share the slab of 48 atoms, the k-mesh and the smearing. Both values are without spin, so that they can be compared. rev-vdW-DF2 found no moment at the saddle, though r²SCAN may have a lower, magnetic state. The minima needn't be the lowest states of the reactants and products, and a star marks what is adsorbed. This tests the programs, and says nothing of the functional's own error.", "bonded": {"before": "Cl to 1 Hf (×2); Si to 2 Hf; H to 1 Hf", "top": "Cl to 1 Hf (×2); Si to 2 Hf; H to 1 Hf", "after": "Cl to 1 Hf (×2); Si to 1 Hf; H to 2 Hf"}, "top_above_the_minimum_before_it_eV": {"our DFT code": 0.017, "VASP": 0.018, "difference": "0.001 eV, of values near zero"}, "top_above_the_minimum_after_it_eV": {"our DFT code": 0.341, "VASP": 0.345, "difference": "0.004 eV, 1.2% of their mean size"}, "run_times": ["r²SCAN+rVV10 single point on a slab in our DFT code, with a search for lower electronic states, 3 runs (53 atoms): 91 to 386 s each on 16 vCPUs (AMD EPYC, Intel Xeon)."]}